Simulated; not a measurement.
{"series": "Pairs of an interstitial H with a defect on a site of Hf in zircon-type HfSiO4, at the charge -2", "what_changes": "the partner", "about": "These values are gathered from the members' own records, and the series may have further members that aren't given here. A pair of members is compared in the methods that have both. The methods disagree on it if two put it in opposite orders, each by more than any stated margin, and it's otherwise too close to tell if one is within that margin. Signs are counted likewise. A percentage is null where the mean size is within the margin. Agreement between methods doesn't show that they're right.", "quantities": [{"quantity": "the relaxation volume with the Fermi level tied to the valence band's edge, in Å³", "methods_and_checks": ["Plane-wave PAW DFT, from supercells' stresses, with each method on its own lattice. Against measurements, and as a share of their mean size, HSE06 missed the volumes of 12 dopants in Si, Ge, GaAs and diamond by 20% on average, the pressure shifts of 16 levels in Si, Ge, GaAs and InP by 19%, and the traceless dipoles of 6 defects in Si and diamond by 26%, with every clear sign right. Most of those levels' shifts are largely the band's own. No other host was checked, and so no oxide or nitride."], "members": [{"member": "Ti on a site of Hf", "note": "In the search this pair lay above its separated parts at every Fermi level, so it isn't bound, and would last only while they can't move.", "HSE06": 2.8, "DD-r²SCAN": 2.6, "r²SCAN": 2.9}, {"member": "Y on a site of Hf", "note": "In the search this pair lay above its separated parts at every Fermi level, so it isn't bound, and would last only while they can't move.", "HSE06": 12.2, "DD-r²SCAN": 12.0, "r²SCAN": 12.3, "HSEsol": 11.6}], "agreement": {"margin": 0.7, "all methods": {"on_each_member's_sign": {"agree": 2, "disagree": 0}, "on_each_pair's_order": {"agree": 1, "disagree": 0}}, "DD-r²SCAN against HSE06": {"on_each_member's_sign": {"agree": 2, "disagree": 0}, "on_each_pair's_order": {"agree": 1, "disagree": 0}, "mean_difference": -0.2, "mean_absolute_difference_as_percent_of_the_mean_size": 2.7, "mean_absolute_difference_in_changes_between_members_as_percent_of_their_mean_size": 0.0}, "r²SCAN against HSE06": {"on_each_member's_sign": {"agree": 2, "disagree": 0}, "on_each_pair's_order": {"agree": 1, "disagree": 0}, "mean_difference": 0.1, "mean_absolute_difference_as_percent_of_the_mean_size": 1.3, "mean_absolute_difference_in_changes_between_members_as_percent_of_their_mean_size": 0.0}}}]}